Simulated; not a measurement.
{"material": "amorphous Al₆₅Si₃₀Ta₅ oxide", "family": "silicate, aluminate and oxynitride glasses", "design": {"Al": 65, "Mg": 0, "Sr": 0, "La": 0, "Y": 0, "Sc": 0, "Ta": 5, "Ti": 0, "nitrogen": 0}, "nominal_atomic_percent": {"Al": 24.07, "Si": 11.11, "Ta": 1.85, "O": 62.96}, "method": "One small cell of this glass, which a learned potential quenched from the melt. r²SCAN in the DFT code relaxed the atoms without spin, in a cell whose volume the potential had set, and HSE06 was run on the result. A gap lies between a cell's highest filled and lowest empty levels at Γ, so tail and defect states count. The formation energy is from the elements' crystals and O₂ and N₂ molecules, with no correction. The quench is many orders of magnitude faster than any real melt's, and the glass has no hydrogen or pores, so a deposited film may be denser or lighter. This composition may crystallise or unmix when it is really melted.", "check_against_measurements": "None of these values has been checked against measurements.", "atoms_in_the_cell": {"Al": 20, "O": 53, "Si": 9, "Ta": 2}, "shows_crystalline_order": false, "formation_energy_ev_per_atom": -3.025, "r2scan_gap_ev": 4.252, "hse06_gap_ev": 5.474, "relaxation": {"converged": true, "steps": 6, "energy_change_ev": -0.087, "largest_force_left_ev_per_angstrom": 0.044}, "structure_from_the_learned_potential": {"cubic_cell_side_angstrom": 10.236, "positions_angstrom": {"Al": [[7.435, 7.322, 10.108], [7.003, 6.338, 5.759], [0.469, 3.729, 2.568], [4.068, 4.55, 6.701], [4.927, 1.185, 3.225], [2.996, 4.035, 3.51], [2.272, 5.715, 8.52], [1.892, 0.941, 3.376], [3.028, 0.388, 8.402], [8.074, 4.685, 3.018], [6.453, 3.401, 5.766], [5.563, 4.056, 2.776], [8.597, 2.579, 8.17], [4.027, 1.248, 5.959], [1.43, 2.636, 7.723], [9.586, 3.401, 5.527], [1.999, 6.222, 1.145], [6.427, 4.314, 10.189], [4.655, 6.887, 9.085], [9.761, 0.534, 6.408]], "O": [[0.985, 6.876, 7.373], [1.467, 1.437, 9.183], [3.2, 6.543, 10.075], [1.418, 7.496, 2.195], [3.474, 0.781, 4.256], [4.393, 5.353, 2.876], [2.78, 7.862, 4.38], [2.525, 8.946, 8.196], [8.561, 0.629, 5.198], [4.798, 2.867, 6.182], [7.443, 6.253, 3.869], [5.494, 7.235, 5.531], [5.284, 3.014, 10.155], [0.295, 2.909, 0.944], [0.111, 8.803, 9.071], [0.322, 7.225, 4.686], [7.872, 8.91, 9.463], [9.415, 4.916, 1.768], [9.639, 0.546, 0.359], [6.082, 6.033, 9.768], [2.482, 4.095, 7.713], [1.801, 0.925, 1.623], [8.979, 0.789, 8.108], [1.014, 9.707, 3.778], [5.315, 7.748, 2.973], [7.547, 7.599, 1.596], [6.065, 4.98, 6.433], [3.401, 5.02, 5.063], [0.275, 2.136, 6.338], [0.124, 4.872, 5.962], [8.035, 3.049, 6.526], [1.9, 4.846, 2.319], [5.957, 0.839, 4.665], [3.886, 0.736, 9.847], [6.324, 0.753, 9.104], [5.578, 0.956, 1.622], [9.34, 3.642, 3.803], [4.592, 0.118, 7.234], [7.367, 8.858, 4.089], [5.483, 8.377, 8.75], [7.883, 3.542, 9.492], [1.092, 5.475, 9.936], [8.679, 6.142, 9.642], [10.132, 3.449, 8.522], [1.646, 2.752, 3.63], [4.334, 2.871, 3.057], [6.738, 3.758, 4.062], [6.911, 9.578, 6.72], [0.426, 9.332, 6.564], [3.894, 6.053, 7.718], [6.848, 4.433, 1.676], [2.629, 1.481, 7.023], [8.57, 6.724, 6.401]], "Si": [[9.142, 9.856, 9.346], [5.275, 1.376, 0.051], [1.05, 8.532, 7.792], [5.914, 9.765, 8.03], [6.953, 7.683, 3.056], [0.816, 1.405, 0.469], [1.282, 8.124, 3.694], [7.177, 10.07, 5.165], [10.129, 6.443, 6.047]], "Ta": [[4.259, 6.779, 4.252], [9.593, 4.625, 10.081]]}}, "structure_relaxed_by_dft": {"cubic_cell_side_angstrom": 10.236, "positions_angstrom": {"Al": [[7.45, 7.324, 10.135], [6.992, 6.364, 5.774], [0.456, 3.719, 2.574], [4.051, 4.548, 6.692], [4.922, 1.188, 3.195], [2.992, 4.042, 3.501], [2.289, 5.704, 8.529], [1.892, 0.939, 3.364], [3.024, 0.39, 8.385], [8.062, 4.673, 3.034], [6.447, 3.415, 5.785], [5.547, 4.086, 2.803], [8.596, 2.566, 8.19], [4.031, 1.236, 5.939], [1.427, 2.627, 7.729], [9.576, 3.389, 5.544], [2.003, 6.223, 1.151], [6.433, 4.315, 10.197], [4.656, 6.904, 9.079], [9.742, 0.522, 6.404]], "O": [[0.992, 6.891, 7.346], [1.485, 1.435, 9.182], [3.197, 6.542, 10.069], [1.474, 7.51, 2.205], [3.478, 0.774, 4.226], [4.362, 5.37, 2.874], [2.788, 7.902, 4.428], [2.529, 8.942, 8.186], [8.557, 0.64, 5.174], [4.797, 2.867, 6.188], [7.421, 6.243, 3.893], [5.463, 7.249, 5.555], [5.298, 3.013, 10.125], [0.295, 2.904, 0.943], [0.109, 8.784, 9.044], [0.327, 7.208, 4.659], [7.884, 8.916, 9.53], [9.413, 4.914, 1.778], [9.676, 0.529, 0.363], [6.083, 6.048, 9.779], [2.476, 4.094, 7.707], [1.825, 0.92, 1.618], [8.992, 0.77, 8.114], [1.007, 9.711, 3.769], [5.315, 7.743, 2.975], [7.559, 7.569, 1.621], [6.085, 4.99, 6.461], [3.411, 5.024, 5.059], [0.263, 2.125, 6.344], [0.097, 4.882, 5.96], [8.029, 3.045, 6.543], [1.882, 4.834, 2.31], [5.95, 0.83, 4.647], [3.897, 0.723, 9.823], [6.324, 0.766, 9.071], [5.575, 0.956, 1.596], [9.33, 3.63, 3.813], [4.577, 0.119, 7.221], [7.371, 8.837, 4.106], [5.488, 8.389, 8.729], [7.901, 3.553, 9.505], [1.09, 5.461, 9.914], [8.681, 6.122, 9.678], [10.136, 3.433, 8.523], [1.629, 2.746, 3.635], [4.333, 2.881, 3.048], [6.726, 3.766, 4.08], [6.916, 9.594, 6.709], [0.432, 9.336, 6.54], [3.9, 6.04, 7.729], [6.831, 4.438, 1.691], [2.622, 1.48, 6.998], [8.568, 6.765, 6.395]], "Si": [[9.163, 9.84, 9.369], [5.275, 1.372, 0.029], [1.058, 8.537, 7.768], [5.9, 9.78, 8.002], [6.947, 7.665, 3.068], [0.84, 1.401, 0.467], [1.298, 8.135, 3.698], [7.173, 10.076, 5.147], [10.125, 6.46, 6.043]], "Ta": [[4.244, 6.797, 4.259], [9.604, 4.607, 10.098]]}}, "run_times": ["a learned potential's quench at 7 K/ps in LAMMPS, 4 melts to a run, 4 runs (400 to 402 atoms): 3,079 to 4,834 s each on 4 vCPUs (AMD EPYC).", "a learned potential's quench of 6 small cells in LAMMPS (78 atoms): 288 s on 4 vCPUs (AMD EPYC).", "r²SCAN relaxation, 6 runs (78 to 84 atoms): 19 to 53 s each on 16 vCPUs (AMD EPYC, Intel Xeon).", "r²SCAN single point, 6 runs (78 to 84 atoms): 7 to 9 s each on 16 vCPUs (AMD EPYC).", "HSE06 single point, 6 runs (78 to 84 atoms): 14 to 40 s each on 16 vCPUs (AMD EPYC, Intel Xeon)."]}